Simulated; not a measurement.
{"material": "P4/mbm V₃B₂(201) on Pnma YScO₃(001)", "family": "metals on semiconductors and insulators", "design": {"substrate": "YScO3", "film": "V3B2", "fit": 1}, "method": "One abrupt interface between two stoichiometric slabs in vacuum, at 0 K, with the film strained to the substrate. Indices are on the axes of each space group's standard setting. Each crystal was relaxed beforehand in r²SCAN+rVV10 in VASP. The learned potential PET-MAD ranked its faces and endings, and with D3 chose the arrangement, and but for magnetic metals and some other magnets set the film's thinning and inner displacements and each slab's far face, which DFT holds as they are. r²SCAN+rVV10 in our DFT code (PAW, 480 eV, dipole correction) relaxed up to 6 Å on each side of the interface, and the same atoms of each slab alone, for up to three pairs of endings. The values are those of the pair with the highest work of separation less the cost of its two cuts, which is the potential's less what the bare slabs gain in DFT. Band edges are those of the unstrained bulk crystals in HSE06, plus any spin–orbit shift from r²SCAN in VASP, lined up by the atoms' potentials in each slab's middle, and followed to the interface along any field there.", "check_against_measurements": {"summary": "The barriers were compared with published measurements on 249 pairs, whatever face was measured and with a pair's two barriers related by its measured gap, and were 0.45 eV off for electrons and 0.53 for holes (root mean square), with the largest misses on wide gaps. Their differences between two substrates under one metal beat predicting none, though for electrons only narrowly without the gaps of over 5 eV, but those between two metals on one substrate didn't: they were 0.44 eV off against 0.38, though 70% of those measured at 0.2 eV or more had the right sign. The works were compared with those of 62 pairs, mostly from liquid drops on ceramics or glass and then raised by 28% (the median by which the solid metals' calculated surface energies exceed their liquids' measured surface tensions), and were 0.76 J/m² too high on average, most of all on nitrides, SiC and diamond, and their differences were worse than predicting none (1.04 against 0.54 J/m²). The dipole is unchecked. Where two metals' barriers were calculated to differ by 0.65 eV or more, the measured difference was typically a third of that, so a ranking of metals is the calculation's, and may not hold in real contacts. The 25 electron barriers that were calculated at 0.6 eV or less, with 1.5 eV or more for holes, were 0.5 eV too low on average. About a fifth of the library was added after this comparison: most of its magnets, ordered alloys and semimetals, every crystal of over 24 atoms, and those with Pr, Nd or a noble gas. Eleven electron barriers with those metals, seven of them Cr's, were then 0.77 eV off, or 0.43 without Cr on BN, which was 2.2 eV too low. Three more were stopped unfinished.", "properties": {"electron barrier": {"bar": "missed, with an error in a change of substrate of 0.63 eV, against a bar of 0.40 and 1.31 for predicting no change", "least_change_taken_as_resolved": "0.65 eV"}, "hole barrier": {"bar": "missed, with an error in a change of substrate of 0.80 eV, against a bar of 0.40 and 1.71 for predicting no change", "least_change_taken_as_resolved": "0.8 eV"}}, "failed": {"a barrier's change between two metals on one substrate": "an error of 0.44 eV, against a bar of 0.40 and 0.38 for predicting no change", "work of separation": "an error in a change of 1.04 J/m², against a bar of 0.45 and 0.54 for predicting no change"}}, "known_limit": "Against measurements of liquid metals on crystals with a gap, this method's works of separation did worse than predicting no change. They are those of ideal, clean faces, and can be many times the measured ones, above all on diamond, SiC and nitrides.", "warnings": ["Nothing tests how far the two crystals would react in time, or whether this interface could be grown. Other faces, endings or oxygen contents can give very different values."], "substrate": {"formula": "YScO3", "space_group": "Pnma", "lattice_lengths_A": [5.715, 7.888, 5.417], "face": "(001)", "cells_in_the_ending": 1, "outer_planes_before_relaxing": "O₂, O at 0.3 Å, Y₂Sc₂ at 1.0 Å, O at 1.7 Å", "on_the_relaxed_bare_face": "each element's outermost atom lies at a depth of 0.0 Å for O, 0.7 Å for Y and 0.8 Å for Sc", "hse06_gap_eV": 6.3, "r2scan_rvv10_gap_without_spin_orbit_coupling_eV": 5.03, "spin_orbit_coupling_included": true, "bare_ionisation_energy_eV": 6.72, "bare_electron_affinity_eV": 0.42}, "film": {"formula": "V3B2", "space_group": "P4/mbm", "lattice_lengths_A": [5.698, 5.698, 3.003], "face": "(201)", "cells_in_the_ending": 1, "outer_planes_before_relaxing": "V₂B₂, V₄ at 0.6 Å, B₂ at 0.9 Å, V₂B₂ at 2.1 Å", "on_the_relaxed_bare_face": "each element's outermost atom lies at a depth of 0.0 Å for B and 0.2 Å for V", "note": "The lattice lengths are the unstrained crystal's, and the bare levels the strained film's.", "bare_work_function_eV": 4.57}, "fit": "1 cell of V₃B₂(201) on 1 of YScO₃(001), with [010] along [100], in 45.1 Å² and 130 atoms; the film is strained by +0.3% and −4.7% in the plane and +1.0% along its normal", "values": {"electron_barrier_eV": 2.25, "hole_barrier_eV": 4.05, "work_of_separation_J_per_m2": 2.68, "shortest_distance_across_A": 1.98, "interface_dipole_eV": 1.9}, "standard_errors": {}, "definitions": {"electron_barrier_eV": "The substrate's conduction edge less the Fermi level.", "hole_barrier_eV": "The Fermi level less the substrate's valence edge.", "work_of_separation_J_per_m2": "The energy to part the interface into two relaxed slabs, with the film still strained.", "shortest_distance_across_A": "The shortest distance between an atom of the substrate and one of the film.", "interface_dipole_eV": "How far joining raises the film's levels against the substrate's, from where a common vacuum level puts them."}, "search": ["the learned potential PET-MAD, with D3's dispersion, relaxed 32 placings, and has a work of separation of 3.16 J/m² for this one", "YScO₃ ends, before relaxing and in one cell of its face, in O₂, O at 0.3 Å, Y₂Sc₂ at 1.0 Å, O at 1.7 Å", "V₃B₂ ends, before relaxing and in one cell of its face, in V₂B₂, V₄ at 0.6 Å, B₂ at 0.9 Å, V₂B₂ at 2.1 Å"], "other_endings": [], "bonding": "shortest distance across 1.98 Å (V–O, the film's atom first); contacts within 1.17 times their covalent radii and 0.7 Å of both atoms' shortest: V–O 15.5 per nm² at 1.98–2.29 Å, B–Y 4.4 per nm² at 2.55–2.63 Å, V–Sc 2.2 per nm² at 2.91 Å", "structure": {"cell_A": [[5.715, 0.0, 0.0], [0.0, 7.888, 0.0], [0.0, 0.0, 44.8]], "symbols": "O O O Y Sc Sc Y O O O O O O Y Sc Sc Y O O O O O O Y Sc Sc Y O O O O O O Y Sc Sc Y O O O O O O Y Sc Sc Y O O O O O O Y Sc Sc Y O O O O O O Y Sc Sc Y O O O B B V V V V V V B B B B V V V V V V B B B B V V V V V V B B B B V V V V V V B B B B V V V V V V B B B B V V V V V V B B", "substrate_atoms": 70, "positions_from_the_learned_potential_A": [[2.09, 3.76, 7.19], [2.09, 0.18, 7.2], [0.33, 5.92, 7.46], [3.08, 1.97, 7.93], [0.22, 7.85, 7.98], [0.22, 3.98, 7.98], [2.61, 5.92, 7.97], [5.35, 1.97, 8.23], [4.06, 4.49, 9.05], [4.07, 7.34, 9.05], [1.08, 4.36, 9.74], [1.09, 7.46, 9.74], [2.53, 1.97, 10.01], [5.36, 5.91, 10.52], [2.9, 7.87, 10.69], [2.9, 3.96, 10.69], [0.38, 1.97, 10.8], [3.2, 5.92, 11.39], [4.61, 3.38, 11.73], [4.61, 0.57, 11.73], [1.76, 3.41, 12.36], [1.76, 0.53, 12.36], [0.33, 5.92, 12.68], [3.22, 1.97, 13.28], [0.0, 0.0, 13.38], [0.0, 3.94, 13.38], [2.49, 5.92, 13.49], [5.39, 1.97, 14.09], [3.96, 4.48, 14.41], [3.96, 7.36, 14.41], [1.1, 4.48, 15.07], [1.1, 7.36, 15.07], [2.53, 1.97, 15.39], [5.35, 5.92, 15.99], [2.86, 0.0, 16.09], [2.86, 3.94, 16.09], [0.36, 1.97, 16.19], [3.18, 5.92, 16.79], [4.61, 3.41, 17.12], [4.61, 0.53, 17.12], [1.76, 3.41, 17.78], [1.76, 0.53, 17.78], [0.33, 5.92, 18.1], [3.22, 1.97, 18.7], [0.0, 0.0, 18.8], [0.0, 3.94, 18.8], [2.49, 5.92, 18.9], [5.39, 1.97, 19.5], [3.96, 4.48, 19.83], [3.96, 7.36, 19.83], [1.09, 4.46, 20.5], [1.08, 7.37, 20.49], [2.5, 1.98, 20.86], [5.33, 5.91, 21.34], [2.83, 0.02, 21.46], [2.84, 3.93, 21.47], [0.29, 1.95, 21.65], [3.17, 5.92, 22.03], [4.59, 3.45, 22.59], [4.54, 0.51, 22.62], [1.79, 3.55, 23.27], [1.69, 0.45, 23.2], [0.26, 5.94, 23.48], [3.17, 1.92, 24.09], [5.63, 7.81, 24.34], [5.7, 4.03, 24.26], [2.51, 5.95, 24.06], [5.45, 2.01, 24.77], [3.92, 4.62, 25.39], [3.63, 7.54, 25.3], [4.05, 0.11, 37.6], [5.61, 4.06, 37.61], [5.17, 1.91, 37.39], [4.48, 5.85, 37.39], [3.44, 3.65, 37.26], [0.5, 7.59, 37.27], [1.5, 5.34, 36.84], [2.44, 1.39, 36.84], [2.76, 7.15, 36.88], [1.18, 3.21, 36.88], [4.02, 2.21, 35.57], [5.63, 6.16, 35.57], [5.25, 4.0, 35.38], [4.41, 0.05, 35.38], [3.39, 5.71, 35.16], [0.55, 1.77, 35.16], [1.57, 7.44, 34.85], [2.37, 3.5, 34.85], [2.77, 1.36, 34.66], [1.17, 5.3, 34.66], [4.02, 4.27, 33.51], [5.63, 0.33, 33.51], [5.23, 6.08, 33.33], [4.42, 2.14, 33.34], [3.4, 7.79, 33.05], [0.54, 3.85, 33.05], [1.56, 1.62, 32.76], [2.38, 5.56, 32.76], [2.77, 3.43, 32.6], [1.17, 7.37, 32.59], [4.03, 6.33, 31.43], [5.62, 2.39, 31.43], [5.24, 0.26, 31.27], [4.42, 4.2, 31.27], [3.4, 1.97, 30.98], [0.54, 5.91, 30.97], [1.56, 3.69, 30.68], [2.38, 7.63, 30.69], [2.77, 5.49, 30.52], [1.17, 1.55, 30.53], [4.04, 0.52, 29.36], [5.62, 4.46, 29.34], [5.24, 2.32, 29.19], [4.44, 6.27, 29.18], [3.39, 4.05, 28.89], [0.55, 0.12, 28.87], [1.55, 5.75, 28.61], [2.37, 1.82, 28.67], [2.79, 7.55, 28.47], [1.14, 3.6, 28.41], [4.02, 2.57, 27.32], [5.7, 6.59, 27.2], [5.25, 4.42, 27.13], [4.33, 0.46, 27.15], [3.47, 6.1, 26.81], [0.49, 2.12, 26.56], [1.76, 7.82, 26.61], [2.4, 3.94, 26.62], [2.66, 1.87, 26.57], [1.19, 5.72, 26.36]], "relaxed_positions_A": [[2.09, 3.76, 7.19], [2.09, 0.18, 7.2], [0.33, 5.92, 7.46], [3.08, 1.97, 7.93], [0.22, 7.85, 7.98], [0.22, 3.98, 7.98], [2.61, 5.92, 7.97], [5.35, 1.97, 8.23], [4.06, 4.49, 9.05], [4.07, 7.34, 9.05], [1.08, 4.36, 9.74], [1.09, 7.46, 9.74], [2.53, 1.97, 10.01], [5.36, 5.91, 10.52], [2.9, 7.87, 10.69], [2.9, 3.96, 10.69], [0.38, 1.97, 10.8], [3.2, 5.92, 11.39], [4.61, 3.38, 11.73], [4.61, 0.57, 11.73], [1.76, 3.41, 12.36], [1.76, 0.53, 12.36], [0.33, 5.92, 12.68], [3.22, 1.97, 13.28], [0.0, 0.0, 13.38], [0.0, 3.94, 13.38], [2.49, 5.92, 13.49], [5.39, 1.97, 14.09], [3.96, 4.48, 14.41], [3.96, 7.36, 14.41], [1.1, 4.48, 15.07], [1.1, 7.36, 15.07], [2.53, 1.97, 15.39], [5.35, 5.92, 15.99], [2.86, 0.0, 16.09], [2.86, 3.94, 16.09], [0.36, 1.97, 16.19], [3.18, 5.92, 16.79], [4.61, 3.41, 17.12], [4.61, 0.53, 17.12], [1.76, 3.41, 17.78], [1.76, 0.53, 17.78], [0.33, 5.92, 18.1], [3.22, 1.97, 18.7], [0.0, 0.0, 18.8], [0.0, 3.94, 18.8], [2.49, 5.92, 18.9], [5.39, 1.97, 19.5], [3.96, 4.48, 19.83], [3.96, 7.36, 19.83], [1.09, 4.48, 20.47], [1.09, 7.36, 20.46], [2.5, 1.98, 20.82], [5.33, 5.92, 21.36], [2.83, 0.02, 21.46], [2.84, 3.92, 21.48], [0.3, 1.94, 21.7], [3.15, 5.92, 22.03], [4.57, 3.44, 22.59], [4.53, 0.49, 22.6], [1.76, 3.5, 23.24], [1.67, 0.47, 23.15], [0.26, 5.93, 23.49], [3.17, 1.89, 24.08], [5.63, 7.81, 24.37], [5.68, 4.01, 24.27], [2.5, 5.96, 24.08], [5.44, 1.99, 24.77], [3.93, 4.64, 25.41], [3.62, 7.55, 25.28], [4.05, 0.15, 37.65], [5.61, 4.09, 37.65], [5.17, 1.94, 37.43], [4.48, 5.89, 37.43], [3.44, 3.68, 37.31], [0.5, 7.62, 37.31], [1.5, 5.37, 36.88], [2.44, 1.43, 36.88], [2.76, 7.18, 36.92], [1.18, 3.24, 36.92], [4.02, 2.25, 35.61], [5.63, 6.19, 35.61], [5.24, 4.03, 35.42], [4.41, 0.09, 35.42], [3.39, 5.74, 35.2], [0.54, 1.8, 35.2], [1.57, 7.47, 34.89], [2.37, 3.53, 34.89], [2.77, 1.39, 34.7], [1.17, 5.34, 34.7], [4.02, 4.3, 33.55], [5.63, 0.36, 33.55], [5.23, 6.11, 33.38], [4.42, 2.17, 33.38], [3.39, 7.82, 33.09], [0.54, 3.88, 33.09], [1.56, 1.65, 32.8], [2.38, 5.59, 32.8], [2.77, 3.46, 32.64], [1.17, 7.4, 32.64], [4.03, 6.36, 31.46], [5.62, 2.42, 31.46], [5.25, 0.29, 31.3], [4.41, 4.23, 31.3], [3.4, 2.0, 31.01], [0.54, 5.94, 31.0], [1.55, 3.72, 30.72], [2.39, 7.65, 30.72], [2.77, 5.52, 30.54], [1.17, 1.58, 30.56], [4.04, 0.54, 29.39], [5.62, 4.48, 29.37], [5.24, 2.35, 29.21], [4.44, 6.3, 29.2], [3.39, 4.07, 28.9], [0.54, 0.15, 28.9], [1.55, 5.78, 28.64], [2.38, 1.84, 28.69], [2.78, 7.57, 28.49], [1.15, 3.62, 28.44], [4.03, 2.6, 27.33], [5.7, 6.61, 27.22], [5.27, 4.45, 27.16], [4.35, 0.48, 27.16], [3.46, 6.12, 26.84], [0.51, 2.13, 26.58], [1.77, 7.84, 26.61], [2.36, 3.96, 26.63], [2.69, 1.87, 26.58], [1.2, 5.76, 26.37]], "largest_force_eV_per_A": 0.023}, "run_times": ["structure search with the learned potential PET-MAD and D3 (130 atoms): 414 s on 16 vCPUs (AMD EPYC).", "r²SCAN+rVV10 potentials and edges of a bulk crystal in our DFT code (20 atoms): 13 s on 16 vCPUs (AMD EPYC).", "HSE06 band edges of a bulk crystal in our DFT code (20 atoms): 14 s on 60 vCPUs (AMD EPYC).", "r²SCAN+rVV10 relaxation of a slab in our DFT code, 3 runs (60 to 130 atoms): 46 to 348 s each on 16 vCPUs (AMD EPYC).", "r²SCAN+rVV10 single point of a slab in our DFT code, 3 runs (60 to 130 atoms): 50 to 187 s each on 16 vCPUs (AMD EPYC)."]}